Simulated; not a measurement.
{"material": "F-43m BN(100) on Pm-3m BaZrO₃(100)", "family": "junctions of semiconductors and insulators", "design": {"substrate": "BaZrO3", "film": "BN F-43m", "fit": 1}, "method": "One abrupt interface between two stoichiometric slabs in vacuum, at 0 K, with the film strained to the substrate. Indices are on the axes of each space group's standard setting. Each crystal was relaxed beforehand in r²SCAN+rVV10 in VASP. The learned potential PET-MAD ranked its faces and endings, and with D3 chose the arrangement, and but for magnetic metals and some other magnets set the film's thinning and inner displacements and each slab's far face, which DFT holds as they are. r²SCAN+rVV10 in our DFT code (PAW, 480 eV, dipole correction) relaxed up to 6 Å on each side of the interface, and the same atoms of each slab alone, for up to three pairs of endings. The values are those of the pair with the highest work of separation less the cost of its two cuts, which is the potential's less what the bare slabs gain in DFT. Band edges are those of the unstrained bulk crystals in HSE06, plus any spin–orbit shift from r²SCAN in VASP, lined up by the atoms' potentials in each slab's middle, and followed to the interface along any field there.", "check_against_measurements": {"summary": "The valence offsets were compared with published measurements on 103 pairs, whatever face was measured, and the conduction offsets on 40, many of them derived from measured gaps. They were 0.91 and 0.93 eV off (root mean square). Half of the valence offsets were within 0.38 eV, but 19 missed by over 1 eV, and the worst by 3.9 eV. Sorted afterwards, those with a face that is said to be made neutral by a partly filled plane, or with a warning of a field, did no better than predicting no change, and those with a gap of over 6 eV were about 1.2 eV off. The work and the dipole are unchecked. About a fifth of the library was added after this comparison: most of its magnets, ordered alloys and semimetals, every crystal of over 24 atoms, and those with Pr, Nd or a noble gas.", "properties": {"valence offset": {"bar": "missed, with a mean error in a change of 0.92 eV, against a bar of 0.35 and 1.76 for predicting no change", "least_change_taken_as_resolved": "0.95 eV"}, "conduction offset": {"bar": "missed, with a mean error in a change of 0.70 eV, against a bar of 0.35 and 1.42 for predicting no change", "least_change_taken_as_resolved": "0.95 eV"}}}, "known_limit": "Our DFT code often warns that a k-mesh, which is shifted off Γ, lacks the crystal's symmetry. For 107 bulk crystals with that warning, the HSE06 gaps were within 0.1 eV of VASP's. Its effect on the slabs is untested.", "warnings": ["Nothing tests how far the two crystals would react in time, or whether this interface could be grown. Other faces, endings or oxygen contents can give very different values."], "caution": "Some of these results are doubtful; see the notes after them.", "substrate": {"formula": "BaZrO3", "space_group": "Pm-3m", "lattice_lengths_A": [4.195, 4.195, 4.195], "face": "(100)", "cells_in_the_ending": 1, "outer_planes_before_relaxing": "ZrO₂, BaO at 2.1 Å", "on_the_relaxed_bare_face": "each element's outermost atom lies at a depth of 0.0 Å for O, 0.0 Å for Zr and 1.9 Å for Ba", "hse06_gap_eV": 4.68, "r2scan_rvv10_gap_without_spin_orbit_coupling_eV": 3.74, "spin_orbit_coupling_included": true, "bare_ionisation_energy_eV": 6.45, "bare_electron_affinity_eV": 1.77}, "film": {"formula": "BN", "space_group": "F-43m", "lattice_lengths_A": [3.611, 3.611, 3.611], "face": "(100)", "cells_in_the_ending": 2, "outer_planes_before_relaxing": "B, N₂ at 0.9 Å, B₂ at 1.8 Å, N₂ at 2.7 Å", "on_the_relaxed_bare_face": "each element's outermost atom lies at a depth of 0.0 Å for B and 0.4 Å for N", "note": "The lattice lengths are the unstrained crystal's, and the bare levels the strained film's.", "hse06_gap_eV": 5.79, "r2scan_rvv10_gap_without_spin_orbit_coupling_eV": 4.96, "spin_orbit_coupling_included": false, "bare_ionisation_energy_eV": 6.79, "bare_electron_affinity_eV": 1.0}, "fit": "10 cells of BN(100) on 4 of BaZrO₃(100), with [02-1] along [010], in 70.4 Å² and 260 atoms; the film is strained by +3.9% and +3.9% in the plane and −1.9% along its normal", "values": {"valence_offset_eV": 1.57, "conduction_offset_eV": 2.68, "work_of_separation_J_per_m2": 2.63, "shortest_distance_across_A": 1.38, "interface_dipole_eV": 1.91, "alignment": "staggered (type II), with the lower conduction edge in BaZrO₃ and the higher valence edge in BN"}, "standard_errors": {}, "definitions": {"valence_offset_eV": "The film's valence edge less the substrate's.", "conduction_offset_eV": "The film's conduction edge less the substrate's.", "work_of_separation_J_per_m2": "The energy to part the interface into two relaxed slabs, with the film still strained.", "shortest_distance_across_A": "The shortest distance between an atom of the substrate and one of the film.", "interface_dipole_eV": "How far joining raises the film's levels against the substrate's, from where a common vacuum level puts them."}, "search": ["the learned potential PET-MAD, with D3's dispersion, relaxed 32 placings of 4 pairs of endings, and has a work of separation of 2.75 J/m² for this one", "BaZrO₃ ends, before relaxing and in one cell of its face, in ZrO₂, BaO at 2.1 Å", "BN(100) is made neutral by a partly filled outer plane, and ends, before relaxing and in 2 cells of its face, in B, N₂ at 0.9 Å, B₂ at 1.8 Å, N₂ at 2.7 Å"], "other_endings": ["in the same DFT with BaZrO₃ ending in BaO, ZrO₂ at 2.1 Å, which ranks 1.09 J/m² behind: valence offset +2.24 eV, conduction offset +3.36 eV, dipole +4.24 eV and work of separation 1.54 J/m², with a bare ionisation energy of 4.79 eV for BaZrO₃ and B–O nearest across (its joined cell's furthest atom, of B, moved 0.84 Å)"], "bonding": "shortest distance across 1.38 Å (B–O, the film's atom first); contacts within 1.17 times their covalent radii and 0.7 Å of both atoms' shortest: B–O 7.1 per nm² at 1.38–1.42 Å, N–Zr 11.4 per nm² at 2.16–2.87 Å", "structure": {"cell_A": [[8.389, 0.0, 0.0], [0.0, 8.389, 0.0], [0.0, 0.0, 48.0]], "symbols": "Ba O Zr O O Ba O Zr O O Ba O Zr O O Ba O Zr O O Ba O Zr O O Ba O Zr O O Ba O Zr O O Ba O Zr O O Ba O Zr O O Ba O Zr O O Ba O Zr O O Ba O Zr O O Ba O Zr O O Ba O Zr O O Ba O Zr O O Ba O Zr O O Ba O Zr O O Ba O Zr O O Ba O Zr O O Ba O Zr O O B N N B B N N B B N N B B N N B B N N B B N N B B N N B B N N B B N N B B N N B B N N B B N N B B N N B B N N B B N N B B N N B B N N B B N N B B N N B B N N B B N N B B N N B B N N B B N N B B N N B B N N B B N N B B N N B B N N B B N N B B N N B B N N B B N N B B N N B B N N B B N N B B N N B B N N B B N N B B N N B", "substrate_atoms": 100, "positions_from_the_learned_potential_A": [[0.01, 0.0, 7.35], [2.09, 2.09, 7.2], [2.1, 2.1, 9.24], [8.39, 2.09, 9.26], [2.1, 8.39, 9.26], [0.0, 8.39, 11.41], [2.1, 2.1, 11.39], [2.1, 2.1, 13.48], [0.0, 2.1, 13.48], [2.1, 0.0, 13.48], [0.0, 0.0, 15.58], [2.1, 2.1, 15.58], [2.1, 2.1, 17.67], [0.0, 2.1, 17.67], [2.1, 0.0, 17.67], [0.0, 0.0, 19.77], [2.1, 2.1, 19.77], [2.04, 2.1, 21.89], [8.36, 2.05, 21.8], [2.13, 8.36, 21.89], [8.36, 0.05, 23.74], [1.82, 2.11, 24.0], [1.98, 1.52, 26.19], [8.2, 2.32, 26.12], [1.81, 8.14, 25.56], [0.01, 4.2, 7.35], [2.09, 6.29, 7.2], [2.1, 6.29, 9.24], [8.39, 6.29, 9.26], [2.1, 4.19, 9.26], [0.0, 4.19, 11.41], [2.1, 6.29, 11.39], [2.1, 6.29, 13.48], [0.0, 6.29, 13.48], [2.1, 4.19, 13.48], [0.0, 4.19, 15.58], [2.1, 6.29, 15.58], [2.1, 6.29, 17.67], [0.0, 6.29, 17.67], [2.1, 4.19, 17.67], [0.0, 4.19, 19.77], [2.1, 6.29, 19.77], [2.11, 6.26, 21.81], [0.03, 6.31, 21.92], [2.08, 4.17, 21.82], [8.36, 4.17, 24.15], [2.36, 6.03, 23.94], [2.6, 6.2, 25.92], [0.39, 6.03, 26.14], [2.79, 4.16, 26.16], [4.2, 0.0, 7.35], [6.28, 2.09, 7.2], [6.29, 2.1, 9.24], [4.19, 2.09, 9.26], [6.29, 8.39, 9.26], [4.19, 8.39, 11.41], [6.29, 2.1, 11.39], [6.29, 2.1, 13.48], [4.19, 2.1, 13.48], [6.29, 0.0, 13.48], [4.19, 0.0, 15.58], [6.29, 2.1, 15.58], [6.29, 2.1, 17.67], [4.19, 2.1, 17.67], [6.29, 0.0, 17.67], [4.19, 0.0, 19.77], [6.29, 2.1, 19.77], [6.29, 2.13, 21.83], [4.17, 2.11, 21.89], [6.27, 0.02, 21.87], [4.23, 8.37, 23.7], [6.25, 2.36, 23.96], [5.77, 2.24, 26.02], [3.95, 1.7, 25.57], [6.58, 0.3, 25.67], [4.2, 4.2, 7.35], [6.28, 6.29, 7.2], [6.29, 6.29, 9.24], [4.19, 6.29, 9.26], [6.29, 4.19, 9.26], [4.19, 4.19, 11.41], [6.29, 6.29, 11.39], [6.29, 6.29, 13.48], [4.19, 6.29, 13.48], [6.29, 4.19, 13.48], [4.19, 4.19, 15.58], [6.29, 6.29, 15.58], [6.29, 6.29, 17.67], [4.19, 6.29, 17.67], [6.29, 4.19, 17.67], [4.19, 4.19, 19.77], [6.29, 6.29, 19.77], [6.32, 6.29, 21.89], [4.23, 6.25, 21.84], [6.32, 4.22, 21.84], [4.19, 4.1, 23.75], [6.37, 6.39, 24.1], [6.55, 6.92, 26.29], [4.3, 7.32, 26.21], [5.85, 4.36, 26.11], [0.13, 4.16, 40.8], [7.25, 0.35, 40.45], [8.12, 2.94, 40.45], [0.13, 8.36, 39.57], [0.97, 2.48, 39.57], [0.53, 1.23, 38.68], [6.44, 2.06, 38.68], [0.13, 4.16, 37.79], [7.68, 1.64, 37.79], [7.26, 0.39, 36.92], [8.1, 2.9, 36.92], [0.13, 8.36, 36.03], [0.97, 2.48, 36.03], [0.55, 1.22, 35.14], [6.42, 2.06, 35.14], [0.13, 4.16, 34.26], [7.68, 1.64, 34.26], [7.26, 0.39, 33.37], [8.1, 2.9, 33.37], [6.84, 3.32, 32.49], [0.97, 2.48, 32.49], [0.55, 1.22, 31.6], [6.42, 2.06, 31.6], [0.14, 4.16, 30.74], [7.69, 1.65, 30.72], [7.27, 0.39, 29.84], [8.13, 2.92, 29.86], [6.89, 3.34, 28.96], [1.04, 2.5, 28.98], [0.61, 1.22, 28.09], [6.6, 2.02, 28.03], [7.92, 1.83, 27.38], [1.81, 0.81, 40.8], [0.54, 5.38, 40.45], [1.4, 7.98, 40.45], [1.81, 5.0, 39.57], [2.65, 7.52, 39.57], [2.21, 6.26, 38.68], [8.12, 7.09, 38.68], [1.81, 0.81, 37.79], [0.97, 6.68, 37.79], [0.55, 5.42, 36.92], [1.39, 7.94, 36.92], [1.81, 5.0, 36.03], [2.65, 7.52, 36.03], [2.23, 6.26, 35.14], [8.1, 7.1, 35.14], [1.81, 0.8, 34.26], [0.97, 6.68, 34.26], [0.55, 5.42, 33.37], [1.39, 7.94, 33.37], [0.13, 8.36, 32.49], [2.65, 7.52, 32.49], [2.23, 6.26, 31.6], [8.1, 7.1, 31.6], [1.82, 0.81, 30.73], [0.97, 6.68, 30.73], [0.53, 5.41, 29.86], [1.39, 7.95, 29.83], [0.13, 8.37, 28.96], [2.58, 7.54, 28.9], [2.02, 6.32, 28.02], [8.01, 7.12, 28.11], [0.68, 6.51, 27.42], [5.16, 2.48, 40.8], [3.9, 7.06, 40.45], [4.76, 1.26, 40.45], [5.17, 6.68, 39.57], [6.01, 0.81, 39.57], [5.57, 7.94, 38.68], [3.09, 0.38, 38.68], [5.17, 2.48, 37.79], [4.33, 8.36, 37.79], [3.91, 7.1, 36.92], [4.75, 1.22, 36.92], [5.17, 6.68, 36.03], [6.01, 0.8, 36.03], [5.59, 7.94, 35.14], [3.07, 0.39, 35.14], [5.17, 2.48, 34.26], [4.33, 8.36, 34.26], [3.91, 7.1, 33.37], [4.75, 1.22, 33.37], [3.49, 1.64, 32.49], [6.01, 0.8, 32.49], [5.59, 7.94, 31.6], [3.07, 0.39, 31.6], [5.17, 2.48, 30.72], [4.33, 8.35, 30.71], [3.87, 7.08, 29.82], [4.77, 1.23, 29.81], [3.54, 1.66, 28.9], [6.06, 0.79, 28.92], [5.55, 7.93, 28.08], [3.14, 0.4, 27.98], [4.3, 8.13, 27.39], [6.84, 7.52, 40.8], [5.57, 3.7, 40.45], [6.44, 6.3, 40.45], [6.84, 3.32, 39.57], [7.68, 5.84, 39.57], [7.25, 4.59, 38.68], [4.77, 5.41, 38.68], [6.85, 7.52, 37.79], [6.01, 5.0, 37.79], [5.59, 3.74, 36.92], [6.42, 6.26, 36.92], [6.84, 3.32, 36.03], [7.68, 5.84, 36.03], [7.26, 4.58, 35.14], [4.75, 5.42, 35.14], [6.84, 7.52, 34.26], [6.01, 5.0, 34.26], [5.59, 3.74, 33.37], [6.42, 6.26, 33.37], [5.17, 6.68, 32.49], [7.68, 5.84, 32.49], [7.26, 4.58, 31.6], [4.75, 5.42, 31.6], [6.84, 7.52, 30.74], [5.99, 4.99, 30.74], [5.58, 3.72, 29.85], [6.4, 6.28, 29.89], [5.14, 6.63, 28.98], [7.61, 5.81, 29.01], [7.17, 4.63, 28.15], [4.8, 5.41, 28.08], [5.93, 4.76, 27.45], [3.49, 5.84, 40.8], [2.22, 2.03, 40.45], [3.08, 4.62, 40.45], [3.49, 1.64, 39.57], [4.33, 4.16, 39.57], [3.89, 2.91, 38.68], [1.41, 3.73, 38.68], [3.49, 5.84, 37.79], [2.65, 3.32, 37.79], [2.23, 2.06, 36.92], [3.07, 4.58, 36.92], [3.49, 1.64, 36.03], [4.33, 4.16, 36.03], [3.91, 2.9, 35.14], [1.39, 3.74, 35.14], [3.49, 5.84, 34.26], [2.65, 3.32, 34.26], [2.23, 2.06, 33.37], [3.07, 4.58, 33.37], [1.81, 5.0, 32.49], [4.33, 4.16, 32.49], [3.91, 2.9, 31.6], [1.39, 3.74, 31.6], [3.48, 5.84, 30.72], [2.66, 3.32, 30.72], [2.27, 2.04, 29.86], [3.07, 4.61, 29.85], [1.76, 4.98, 28.94], [4.33, 4.17, 28.94], [3.91, 2.93, 28.03], [1.5, 3.69, 28.13], [2.75, 3.61, 27.44]], "relaxed_positions_A": [[0.01, 0.0, 7.35], [2.09, 2.09, 7.2], [2.1, 2.1, 9.24], [8.39, 2.09, 9.26], [2.1, 8.39, 9.26], [0.0, 8.39, 11.41], [2.1, 2.1, 11.39], [2.1, 2.1, 13.48], [0.0, 2.1, 13.48], [2.1, 0.0, 13.48], [0.0, 0.0, 15.58], [2.1, 2.1, 15.58], [2.1, 2.1, 17.67], [0.0, 2.1, 17.67], [2.1, 0.0, 17.67], [0.0, 0.0, 19.77], [2.1, 2.1, 19.77], [2.05, 2.1, 21.91], [8.36, 2.04, 21.77], [2.13, 8.36, 21.89], [8.36, 0.07, 23.76], [1.83, 2.13, 23.98], [2.0, 1.52, 26.23], [8.21, 2.29, 26.12], [1.82, 8.16, 25.55], [0.01, 4.2, 7.35], [2.09, 6.29, 7.2], [2.1, 6.29, 9.24], [8.39, 6.29, 9.26], [2.1, 4.19, 9.26], [0.0, 4.19, 11.41], [2.1, 6.29, 11.39], [2.1, 6.29, 13.48], [0.0, 6.29, 13.48], [2.1, 4.19, 13.48], [0.0, 4.19, 15.58], [2.1, 6.29, 15.58], [2.1, 6.29, 17.67], [0.0, 6.29, 17.67], [2.1, 4.19, 17.67], [0.0, 4.19, 19.77], [2.1, 6.29, 19.77], [2.11, 6.25, 21.83], [0.03, 6.32, 21.91], [2.08, 4.17, 21.79], [8.35, 4.17, 24.21], [2.37, 6.03, 23.95], [2.61, 6.21, 25.94], [0.4, 6.07, 26.13], [2.8, 4.17, 26.14], [4.2, 0.0, 7.35], [6.28, 2.09, 7.2], [6.29, 2.1, 9.24], [4.19, 2.09, 9.26], [6.29, 8.39, 9.26], [4.19, 8.39, 11.41], [6.29, 2.1, 11.39], [6.29, 2.1, 13.48], [4.19, 2.1, 13.48], [6.29, 0.0, 13.48], [4.19, 0.0, 15.58], [6.29, 2.1, 15.58], [6.29, 2.1, 17.67], [4.19, 2.1, 17.67], [6.29, 0.0, 17.67], [4.19, 0.0, 19.77], [6.29, 2.1, 19.77], [6.3, 2.13, 21.85], [4.17, 2.11, 21.88], [6.27, 0.02, 21.86], [4.24, 8.38, 23.71], [6.27, 2.34, 23.96], [5.77, 2.24, 26.05], [3.97, 1.7, 25.56], [6.6, 0.28, 25.68], [4.2, 4.2, 7.35], [6.28, 6.29, 7.2], [6.29, 6.29, 9.24], [4.19, 6.29, 9.26], [6.29, 4.19, 9.26], [4.19, 4.19, 11.41], [6.29, 6.29, 11.39], [6.29, 6.29, 13.48], [4.19, 6.29, 13.48], [6.29, 4.19, 13.48], [4.19, 4.19, 15.58], [6.29, 6.29, 15.58], [6.29, 6.29, 17.67], [4.19, 6.29, 17.67], [6.29, 4.19, 17.67], [4.19, 4.19, 19.77], [6.29, 6.29, 19.77], [6.32, 6.28, 21.93], [4.22, 6.24, 21.82], [6.32, 4.22, 21.82], [4.18, 4.08, 23.76], [6.35, 6.37, 24.07], [6.55, 6.92, 26.35], [4.3, 7.35, 26.21], [5.86, 4.33, 26.11], [0.14, 4.17, 40.82], [7.26, 0.35, 40.47], [8.13, 2.95, 40.47], [0.14, 8.36, 39.59], [0.98, 2.49, 39.59], [0.54, 1.24, 38.69], [6.45, 2.06, 38.69], [0.14, 4.17, 37.81], [7.69, 1.65, 37.8], [7.27, 0.39, 36.93], [8.11, 2.91, 36.93], [0.14, 8.36, 36.05], [0.98, 2.49, 36.05], [0.56, 1.23, 35.16], [6.43, 2.07, 35.16], [0.14, 4.17, 34.28], [7.69, 1.65, 34.28], [7.27, 0.39, 33.39], [8.11, 2.91, 33.39], [6.85, 3.33, 32.51], [0.98, 2.49, 32.51], [0.56, 1.23, 31.62], [6.43, 2.07, 31.62], [0.14, 4.17, 30.74], [7.7, 1.66, 30.74], [7.28, 0.39, 29.86], [8.14, 2.92, 29.86], [6.91, 3.35, 28.96], [1.06, 2.51, 28.98], [0.61, 1.23, 28.09], [6.6, 2.03, 28.03], [7.93, 1.83, 27.39], [1.82, 0.81, 40.82], [0.55, 5.39, 40.47], [1.41, 7.98, 40.47], [1.82, 5.01, 39.59], [2.66, 7.52, 39.59], [2.22, 6.27, 38.69], [8.13, 7.1, 38.69], [1.82, 0.81, 37.81], [0.98, 6.68, 37.8], [0.56, 5.42, 36.93], [1.4, 7.94, 36.93], [1.82, 5.01, 36.05], [2.66, 7.52, 36.05], [2.24, 6.26, 35.16], [8.11, 7.1, 35.16], [1.82, 0.81, 34.28], [0.98, 6.68, 34.28], [0.56, 5.42, 33.39], [1.4, 7.94, 33.39], [0.14, 8.36, 32.51], [2.66, 7.52, 32.51], [2.24, 6.26, 31.62], [8.11, 7.1, 31.62], [1.83, 0.81, 30.73], [0.98, 6.68, 30.73], [0.53, 5.41, 29.86], [1.39, 7.96, 29.83], [0.13, 8.38, 28.96], [2.59, 7.53, 28.91], [2.02, 6.31, 28.02], [8.02, 7.13, 28.11], [0.68, 6.51, 27.42], [5.18, 2.49, 40.82], [3.91, 7.07, 40.47], [4.77, 1.27, 40.47], [5.18, 6.68, 39.59], [6.02, 0.81, 39.59], [5.58, 7.95, 38.69], [3.1, 0.39, 38.69], [5.18, 2.49, 37.81], [4.34, 8.36, 37.8], [3.92, 7.1, 36.93], [4.76, 1.23, 36.93], [5.18, 6.68, 36.05], [6.02, 0.81, 36.05], [5.6, 7.94, 35.16], [3.08, 0.39, 35.16], [5.18, 2.49, 34.28], [4.34, 8.36, 34.28], [3.92, 7.1, 33.39], [4.76, 1.23, 33.39], [3.5, 1.65, 32.51], [6.02, 0.81, 32.51], [5.6, 7.94, 31.62], [3.08, 0.39, 31.62], [5.18, 2.48, 30.73], [4.33, 8.36, 30.71], [3.88, 7.09, 29.81], [4.79, 1.24, 29.81], [3.55, 1.66, 28.91], [6.06, 0.8, 28.94], [5.55, 7.95, 28.09], [3.16, 0.4, 27.98], [4.3, 8.13, 27.4], [6.85, 7.52, 40.82], [5.58, 3.71, 40.47], [6.45, 6.3, 40.47], [6.85, 3.33, 39.59], [7.7, 5.85, 39.59], [7.26, 4.59, 38.69], [4.78, 5.42, 38.69], [6.86, 7.52, 37.81], [6.02, 5.01, 37.8], [5.6, 3.75, 36.93], [6.43, 6.26, 36.93], [6.85, 3.33, 36.05], [7.69, 5.84, 36.05], [7.27, 4.59, 35.16], [4.76, 5.42, 35.16], [6.85, 7.52, 34.28], [6.02, 5.01, 34.28], [5.6, 3.75, 33.39], [6.43, 6.26, 33.39], [5.18, 6.68, 32.51], [7.69, 5.84, 32.51], [7.27, 4.59, 31.62], [4.76, 5.42, 31.62], [6.85, 7.53, 30.75], [6.01, 5.0, 30.75], [5.59, 3.71, 29.86], [6.41, 6.28, 29.89], [5.15, 6.63, 28.98], [7.61, 5.81, 29.01], [7.19, 4.62, 28.13], [4.81, 5.42, 28.06], [5.93, 4.74, 27.46], [3.5, 5.85, 40.82], [2.23, 2.03, 40.47], [3.09, 4.63, 40.47], [3.5, 1.65, 39.59], [4.34, 4.17, 39.59], [3.9, 2.92, 38.69], [1.42, 3.74, 38.69], [3.5, 5.84, 37.81], [2.66, 3.33, 37.8], [2.24, 2.07, 36.93], [3.08, 4.59, 36.93], [3.5, 1.65, 36.05], [4.34, 4.17, 36.05], [3.92, 2.91, 35.16], [1.4, 3.75, 35.16], [3.5, 5.84, 34.28], [2.66, 3.33, 34.28], [2.24, 2.07, 33.39], [3.08, 4.59, 33.39], [1.82, 5.01, 32.51], [4.34, 4.17, 32.51], [3.92, 2.91, 31.62], [1.4, 3.75, 31.62], [3.49, 5.85, 30.73], [2.67, 3.32, 30.73], [2.28, 2.05, 29.85], [3.08, 4.62, 29.84], [1.76, 4.98, 28.95], [4.35, 4.17, 28.96], [3.91, 2.93, 28.01], [1.51, 3.7, 28.12], [2.77, 3.64, 27.44]], "largest_force_eV_per_A": 0.238}, "notes_on_the_results": {"warnings": ["BN's bare levels, and so the dipole, are those of its partly filled plane, and may be far from a real surface's. So may the line-up, where the crystals hardly bond.", "The crystals have begun to react or mix, and the values include that. These atoms have lost at least half of their shortest bonds to their own crystal, and are bonded to the other: 1 O of BaZrO₃ (from Zr to B)."]}, "run_times": ["structure search with the learned potential PET-MAD and D3 (260 atoms): 1,271 s on 16 vCPUs (AMD EPYC).", "r²SCAN+rVV10 potentials and edges of a bulk crystal in our DFT code, 2 runs (2 to 5 atoms): 5 s each on 16 vCPUs (AMD EPYC).", "HSE06 band edges of a bulk crystal in our DFT code, 2 runs (2 to 5 atoms): 5 to 6 s each on 16 vCPUs (AMD EPYC).", "r²SCAN+rVV10 relaxation of a slab in our DFT code, 5 runs (100 to 260 atoms): 38 to 1,298 s each on 16 vCPUs (AMD EPYC).", "r²SCAN+rVV10 single point of a slab in our DFT code, 5 runs (100 to 260 atoms): 62 to 519 s each on 16 vCPUs (AMD EPYC, Intel Xeon)."]}